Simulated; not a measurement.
{"formula": "ScMn4Si2", "space_group": "Cmmm", "property": "altermagnetism and spin splitting", "method": {"name": "r²SCAN", "program": "dft", "known_error": "Its classing of a given order agreed with a second analysis for all 137 antiferromagnets in our tests, so it is as sure as the calculated order and structure."}, "notes": ["These values belong to the calculated collinear order, which may well not be the real one, and another order would have others.", "In the calculated order, spins are parallel out to 2.63 Å, and opposed in all of the Mn1–Mn2 pairs at 2.66 Å and in all at 2.69 Å. An element's sites are numbered as they come in the structure. The real crystal's pattern can be another.", "The remaining notes are on the crystal's structure and ground state.", "r²SCAN can give a metal moments that are too large, or that the real one lacks, and can choose the wrong order.", "r²SCAN's large moments on Mn made several metals' volumes over 5% too large in our tests."], "caution": "The crystal's structure or ground state is in some doubt; see the notes after the results.", "values": {"is_altermagnet": false, "largest_spin_moment_within_a_sphere_μB": 3.31}, "structure": {"cell": {"a": 3.736, "b": 14.125, "c": 3.874}, "sites": [["Sc", "2a", 0, 0, 0], ["Mn", "4i", 0, 0.3156, 0], ["Mn", "4j", 0, 0.1868, 0.5], ["Si", "4j", 0, 0.4181, 0.5]], "relaxed_in": "r²SCAN", "starting_structure": "a guess, made by putting other elements into a structure that a learned potential had relaxed, and scaling its cell"}, "ground_state": {"method": "r²SCAN", "program": "dft", "energy_above_hull_meV_per_atom": 81, "magnetic_order": "antiferromagnetic"}, "notes_on_the_results": {"notes": ["It isn't an altermagnet, since a translation takes one spin's atoms to the other's, which makes the two spins' bands the same at every k-point. None of the orders that were searched is one.", "The remaining notes are on the crystal's structure and ground state.", "Another structure of this formula, one built by analogy with a form of ScFe₄Si₂, in space group P4_2/mnm, lies 47 meV per atom below the crystal."]}}